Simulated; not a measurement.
{"property": "local vibrational modes of a defect", "host": "silicon", "formula": "Si", "defect": "Pt on a site of Si paired with an interstitial C", "symbol": "Pt_Si–C_i", "charge": "+1", "space_group_of_the_host": "Fd-3m", "series": ["Local modes of an interstitial C paired with another defect, in silicon", "Local modes of Pt_Si–C_i in silicon, by charge", "Local modes of Pt_Si–C_i(+1) across hosts"], "method": "Every value is calculated by DFT, and not measured, in the plane-wave PAW program VASP 6.6.1, and is in the meta-GGA r²SCAN unless it's under another method's name. The cell has 216 sites, on the lattice of r²SCAN in our DFT code, with one mean-value k-point, a cutoff of 500 eV and the PAW files C_GW_new, Pt_sv_GW and Si. Its charge has a uniform background, and its forces no correction for that. Each run began with a rough one in PBEsol, from neutral atoms, whose mismatch in charge can set off a BRMIX warning there. The form and spin that it starts from were the lowest at this charge in HSE06, in a search of many sites, shapes and spins in our DFT code, on an earlier build, in which this charge is stable for some Fermi levels. That leaves out states whose carrier spreads into the host's bands. Such a search misses a lower form in about 4% of cases. r²SCAN relaxed that start, and moved the light atom (C#1) by ±0.02 Å along three axes. The other force constants began as the perfect supercell's in r²SCAN, with guessed springs for new bonds. Those that a local mode needs were then calculated, by further moves along it, until at least 95% of it lay along calculated moves. That analysis is by our own code. To compare methods, r²SCAN, the screened hybrid HSE06 and the GGAs PBEsol and RPBE were each set to relax the defect in a cell of 64 sites with one k-point, and to move it there along the highest of those modes, up to three (only the highest of a degenerate set), allowing for a small change in their shape. All keep that one lattice. Each method's own would change its values. There is no dispersion term, spin–orbit coupling, temperature or zero-point expansion of the lattice.", "lab_check": "For modes of heavier atoms, r²SCAN passed a check against 45 measured lines in semiconductors, with none in an oxide. It found no mode for one. Its harmonic values of the rest were 2.0% off on average and 9% at worst, and its changes between defects in one host were 8% off, with the right sign in 269 of the 270 that were over 3%. HSE06 was about 2% off, and PBEsol and RPBE 3 to 4% too low. Over both H and heavier atoms, 45 isotope shifts were 4.6% off. Most of the measured lines were read in abstracts, reviews and tables, and no mode in a gap of the host's bands was among them.", "known_error": "In four defects in silicon, a 2×2×2 k-mesh changed the local modes in this cell by at most 1.3%. But it changed the two of H beside Pt by 6% and 25%, and H beside Ag didn't converge on it, so a defect with a deep level and a soft bond can be much further off. Harder PAW files at 950 eV changed 115 defects' modes by 0.5% on average and 7% at most. Moving every atom changed three defects' by at most 0.2%. A mode near a band's edge can count as local in one cell and not in another, and one can be missed if it's weakly localised, above all in a gap, or if it lies mostly on a displaced neighbour. Under 1,000 cm⁻¹ HSE06's values, which come from its forces, are now and then rough. ", "definitions": "A local mode here lies outside the perfect crystal's phonon bands (over 1% above their top, or in a gap and 2.5% clear of them), and has at least 30% of its kinetic energy on the light atoms and their neighbours. The defect's other atoms may have modes of their own, which are given apart, and only where they were calculated and lie over 2% above the bands. The point group is that of the atoms within about 3 Å of the defect, to 0.05 Å. Modes that it makes degenerate are given as one, at their mean, since the cell's shape and its k-points can split them, and can lower the point group too. Wavenumbers are harmonic unless they're called anharmonic, and are for each element's commonest isotope. Whether a mode shows in infrared absorption or Raman scattering isn't calculated. A light atom's force constants and own wavenumbers are with every other atom held, along its three principal axes, and aren't lines of a spectrum. Its quartiles are those of the wavenumbers among which its kinetic energy along that axis is shared once all atoms move. Inside the host's bands these are rough, since they rest mostly on the perfect crystal's force constants, and are no sharp lines. A small v is a vacancy.", "structure_in_r²SCAN": {"shape": "One C lies between the sites, with 3 Si at 1.81 to 1.84 Å. One Pt lies 0.54 Å from a 4-fold site of Si, with 5 Si at 2.40 to 2.67 Å. Those two atoms are 3.59 Å apart. Of the host's other atoms, these have drawn apart: Si–Si from 2.36 to 3.36 Å.", "point_group": "Cs", "atoms_Å": {"C#1": "0.000 0.000 0.000", "Si#2": "-1.182 -1.181 0.698", "Si#3": "1.236 1.235 0.481", "Si#4": "-0.617 -0.620 -1.615", "Pt#5": "-2.446 -2.449 -0.956"}, "largest_force_left_eV/Å": 0.006}, "electrons_in_r²SCAN": {"net_spin_μB": 1, "moments_in_the_atoms'_spheres_μB": {"C#1": 0.32}, "least_gap_within_one_spin_at_the_k_point_eV": 0.52, "energies_of_other_net_spins_above_it_unrelaxed_with_64_sites_and_one_k_point_eV": {"3 μB": 0.81}}, "top_of_the_host's_phonon_bands_in_r²SCAN": "519 cm⁻¹, from the force constants of a perfect cell of 216 sites.", "local_modes": [{"r²SCAN_wavenumber_cm⁻¹": 1011, "degeneracy": 1, "lies": "95% above the host's phonon bands", "shares_of_its_kinetic_energy": {"C#1": 0.84, "Si#3": 0.08, "Si#2": 0.05, "Si#4": 0.03}, "moves_for_a_longest_of_1": {"C#1": "-0.69 -0.69 -0.23", "Si#2": "0.11 0.11 -0.06", "Si#3": "0.14 0.14 0.05", "Si#4": "0.04 0.04 0.10"}, "changes_of_bonds_with_those_moves": {"C#1–Si#2": -0.98, "C#1–Si#3": 1.2, "C#1–Si#4": -0.78}, "direction_of_C#1's_move": "13° from a ⟨110⟩ direction", "isotopes_in_r²SCAN": [{"change": "¹³C in place of ¹²C at C#1", "wavenumber_cm⁻¹": 977, "shift_cm⁻¹": -33.2}], "by_method_with_64_sites_and_one_k_point_cm⁻¹": {"r²SCAN": 1000, "HSE06": 1014, "PBEsol": 982, "RPBE": 983}, "methods'_range_as_%_of_their_mean": 3.2}, {"r²SCAN_wavenumber_cm⁻¹": 696, "degeneracy": 1, "lies": "34% above the host's phonon bands", "shares_of_its_kinetic_energy": {"C#1": 0.72, "Si#4": 0.16, "Si#2": 0.12}, "moves_for_a_longest_of_1": {"C#1": "-0.16 -0.15 0.98", "Si#2": "0.17 0.17 -0.10", "Si#4": "-0.08 -0.08 -0.29"}, "changes_of_bonds_with_those_moves": {"C#1–Si#2": -0.84, "C#1–Si#4": 1.06}, "direction_of_C#1's_move": "13° from a ⟨100⟩ direction", "isotopes_in_r²SCAN": [{"change": "¹³C in place of ¹²C at C#1", "wavenumber_cm⁻¹": 677, "shift_cm⁻¹": -19.6}], "by_method_with_64_sites_and_one_k_point_cm⁻¹": {"r²SCAN": 690, "HSE06": 696, "PBEsol": 676, "RPBE": 677}, "methods'_range_as_%_of_their_mean": 3.0}], "light_atoms_in_r²SCAN": [{"atom": "C#1", "neighbours_Å": {"Si#2": 1.811, "Si#3": 1.812, "Si#4": 1.836}, "principal_axes": [{"axis": "-0.69 -0.69 -0.23", "force_constant_eV/Å²": 38.3, "own_wavenumber_cm⁻¹": 932, "quartiles_cm⁻¹": [1010, 1010, 1010]}, {"axis": "-0.16 -0.16 0.97", "force_constant_eV/Å²": 16.1, "own_wavenumber_cm⁻¹": 605, "quartiles_cm⁻¹": [340, 700, 700]}, {"axis": "-0.71 0.71 0.00", "force_constant_eV/Å²": 3.95, "own_wavenumber_cm⁻¹": 299, "quartiles_cm⁻¹": [290, 310, 320]}]}], "bonds_by_method_with_64_sites_and_one_k_point_Å": {"mean from C#1 to Si#2, Si#3 and Si#4": {"r²SCAN": 1.822, "HSE06": 1.821, "PBEsol": 1.827, "RPBE": 1.829}}, "host_crystal": {"primitive_cell_Å": ["0.0000 2.7221 -2.7221", "-2.7221 -2.7221 0.0000", "0.0000 2.7221 2.7221"], "supercell_matrices": {"216 sites": [[-3, -6, -3], [-3, 0, 3], [-3, 0, -3]], "64 sites": [[-2, -4, -2], [-2, 0, 2], [-2, 0, -2]]}}, "run_times": ["r²SCAN relaxation, force constants and local modes, in VASP, in the main cell (217 atoms): 5,810 s on 32 vCPUs (Intel Xeon).", "r²SCAN relaxation and displacements, in VASP, in the small cell (65 atoms): 856 s on 16 vCPUs (Intel Xeon).", "HSE06 relaxation and displacements, in VASP, in the small cell (65 atoms): 7,029 s on 32 vCPUs (AMD EPYC).", "PBEsol relaxation and displacements, in VASP, in the small cell (65 atoms): 247 s on 16 vCPUs (Intel Xeon).", "RPBE relaxation and displacements, in VASP, in the small cell (65 atoms): 246 s on 16 vCPUs (Intel Xeon).", "r²SCAN single point at another spin, in VASP, in the small cell (65 atoms): 61 s on 16 vCPUs (AMD EPYC)."]}